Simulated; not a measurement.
{"series": "Paramagnetic pairs with Ge on a site of Zr in monoclinic ZrO₂, at the charge 0", "what_changes": "its partner (a small v is a vacancy)", "about": "These values are gathered from the members' own records, and the series may have further members that aren't given here. A pair of members is compared in the methods that have both. The methods disagree on it if two put it in opposite orders, each by more than any stated margin, and it's otherwise too close to tell if one is within that margin. Signs are counted likewise. A percentage is null where the mean size is within the margin. Agreement between methods doesn't show that they're right.", "quantities": [{"quantity": "the principal hyperfine coupling of ¹⁷O, for the shell and along the axis where it's largest in HSE06, in MHz", "methods_and_checks": ["These are calculated by DFT in VASP, in HSE06, a dielectric-dependent PBE0, r²SCAN and PBEsol, all at HSE06's static structure, with no spin–orbit coupling. Even in the hybrids, a small isotropic part can be off by tens of per cent or more for that reason, as each record's tests on radicals show. Each cell has one k-point. For the same spin density a coupling goes as 1/S. Against measured couplings, HSE06's median error in size was 7% for nuclei other than transition-metal guests' own, which passed our check, and 39% for those, which missed it: d³ and d⁵ ions were too small, and the d⁷ and d⁸ ions of Co, Ni and Cu too large."], "members": [{"member": "Al_Zr, S = 1/2", "note": "a small coupling of Zr is rough; perhaps not the lowest state", "HSE06": -300.0, "DD-PBE0": -291.0, "r²SCAN": -331.0, "PBEsol": -227.0}, {"member": "Cl_O, S = 1/2", "note": "on site 2 of O's 2 kinds (3 Zr at a mean 2.09 Å in the crystal); a small coupling of Zr is rough; never the lowest charge", "HSE06": -134.0, "DD-PBE0": -132.0, "r²SCAN": -135.0, "PBEsol": -116.0}, {"member": "F_O, S = 1/2", "note": "on site 2 of O's 2 kinds (3 Zr at a mean 2.09 Å in the crystal); a small coupling of Zr is rough; never the lowest charge", "HSE06": -115.0, "DD-PBE0": -113.0, "r²SCAN": -118.0, "PBEsol": -100.0}, {"member": "F_i, S = 1/2", "note": "a small coupling of Zr is rough; perhaps not the lowest state", "HSE06": -253.0, "DD-PBE0": -244.0, "r²SCAN": -275.0, "PBEsol": -202.0}, {"member": "Ga_Zr, S = 1/2", "note": "a small coupling of Zr is rough; perhaps not the lowest state", "HSE06": -263.0, "DD-PBE0": -253.0, "r²SCAN": -275.0, "PBEsol": -202.0}, {"member": "La_Zr, S = 1/2", "note": "a small coupling of Zr is rough; perhaps not the lowest state", "HSE06": -247.0, "DD-PBE0": -239.0, "r²SCAN": -263.0, "PBEsol": -194.0}, {"member": "N_O, S = 1/2", "note": "on site 2 of O's 2 kinds (3 Zr at a mean 2.09 Å in the crystal); a small coupling of Zr is rough; never the lowest charge", "HSE06": -20.9, "DD-PBE0": -21.0, "r²SCAN": -24.5, "PBEsol": -23.1}, {"member": "Nb_Zr, S = 1/2", "note": "a small coupling of Zr is rough; never the lowest charge", "HSE06": -94.3, "DD-PBE0": -93.4, "r²SCAN": -93.3, "PBEsol": -85.3}, {"member": "Sc_Zr, S = 1/2", "note": "a small coupling of Zr is rough; perhaps not the lowest state", "HSE06": -234.0, "DD-PBE0": -226.0, "r²SCAN": -251.0, "PBEsol": -185.0}, {"member": "Ta_Zr, S = 1/2", "note": "a small coupling of Zr is rough; never the lowest charge", "HSE06": -93.6, "DD-PBE0": -92.7, "r²SCAN": -92.6, "PBEsol": -84.8}, {"member": "Y_Zr, S = 1/2", "note": "a small coupling of Zr is rough; perhaps not the lowest state", "HSE06": -235.0, "DD-PBE0": -227.0, "r²SCAN": -250.0, "PBEsol": -185.0}], "agreement": {"margin": 1.0, "all methods": {"on_each_member's_sign": {"agree": 11, "disagree": 0}, "on_each_pair's_order": {"agree": 52, "disagree": 0, "too_close_to_tell": 3}}, "DD-PBE0 against HSE06": {"on_each_member's_sign": {"agree": 11, "disagree": 0}, "on_each_pair's_order": {"agree": 53, "disagree": 0, "too_close_to_tell": 2}, "mean_difference": 5.25, "mean_absolute_difference_as_percent_of_the_mean_size": 2.9, "mean_absolute_difference_in_changes_between_members_as_percent_of_their_mean_size": 4.3}, "r²SCAN against HSE06": {"on_each_member's_sign": {"agree": 11, "disagree": 0}, "on_each_pair's_order": {"agree": 52, "disagree": 0, "too_close_to_tell": 3}, "mean_difference": -10.8, "mean_absolute_difference_as_percent_of_the_mean_size": 6.2, "mean_absolute_difference_in_changes_between_members_as_percent_of_their_mean_size": 11.6}, "PBEsol against HSE06": {"on_each_member's_sign": {"agree": 11, "disagree": 0}, "on_each_pair's_order": {"agree": 52, "disagree": 0, "too_close_to_tell": 3}, "mean_difference": 35.1, "mean_absolute_difference_as_percent_of_the_mean_size": 19.6, "mean_absolute_difference_in_changes_between_members_as_percent_of_their_mean_size": 28.2}}}, {"quantity": "the principal hyperfine coupling of ⁹¹Zr, for the shell and along the axis where it's largest in HSE06, in MHz", "methods_and_checks": ["These are calculated by DFT in VASP, in HSE06, a dielectric-dependent PBE0, r²SCAN and PBEsol, all at HSE06's static structure, with no spin–orbit coupling. Even in the hybrids, a small isotropic part can be off by tens of per cent or more for that reason, as each record's tests on radicals show. Each cell has one k-point. For the same spin density a coupling goes as 1/S. Against measured couplings, HSE06's median error in size was 7% for nuclei other than transition-metal guests' own, which passed our check, and 39% for those, which missed it: d³ and d⁵ ions were too small, and the d⁷ and d⁸ ions of Co, Ni and Cu too large."], "members": [{"member": "Al_Zr, S = 1/2", "note": "a small coupling of Zr is rough; perhaps not the lowest state", "HSE06": 5.4, "DD-PBE0": 4.72, "r²SCAN": 5.43, "PBEsol": 4.31}, {"member": "Cl_O, S = 1/2", "note": "on site 2 of O's 2 kinds (3 Zr at a mean 2.09 Å in the crystal); a small coupling of Zr is rough; never the lowest charge", "HSE06": -14.1, "DD-PBE0": -13.7, "r²SCAN": -13.0, "PBEsol": -12.1}, {"member": "F_O, S = 1/2", "note": "on site 2 of O's 2 kinds (3 Zr at a mean 2.09 Å in the crystal); a small coupling of Zr is rough; never the lowest charge", "HSE06": -5.18, "DD-PBE0": -5.36, "r²SCAN": -4.7, "PBEsol": -5.97}, {"member": "F_i, S = 1/2", "note": "a small coupling of Zr is rough; perhaps not the lowest state", "HSE06": 15.2, "DD-PBE0": 13.6, "r²SCAN": 12.8, "PBEsol": 11.4}, {"member": "Ga_Zr, S = 1/2", "note": "a small coupling of Zr is rough; perhaps not the lowest state", "HSE06": -10.1, "DD-PBE0": -10.4, "r²SCAN": -9.7, "PBEsol": -10.6}, {"member": "La_Zr, S = 1/2", "note": "a small coupling of Zr is rough; perhaps not the lowest state", "HSE06": 14.9, "DD-PBE0": 13.6, "r²SCAN": 12.6, "PBEsol": 10.1}, {"member": "N_O, S = 1/2", "note": "on site 2 of O's 2 kinds (3 Zr at a mean 2.09 Å in the crystal); a small coupling of Zr is rough; never the lowest charge", "HSE06": 15.9, "DD-PBE0": 15.3, "r²SCAN": 16.8, "PBEsol": 13.7}, {"member": "Nb_Zr, S = 1/2", "note": "a small coupling of Zr is rough; never the lowest charge", "HSE06": -10.1, "DD-PBE0": -9.64, "r²SCAN": -8.83, "PBEsol": -9.18}, {"member": "Sc_Zr, S = 1/2", "note": "a small coupling of Zr is rough; perhaps not the lowest state", "HSE06": 14.5, "DD-PBE0": 13.5, "r²SCAN": 12.1, "PBEsol": 9.94}, {"member": "Ta_Zr, S = 1/2", "note": "a small coupling of Zr is rough; never the lowest charge", "HSE06": -9.55, "DD-PBE0": -9.86, "r²SCAN": -8.77, "PBEsol": -9.0}, {"member": "Y_Zr, S = 1/2", "note": "a small coupling of Zr is rough; perhaps not the lowest state", "HSE06": 16.2, "DD-PBE0": 14.4, "r²SCAN": 12.2, "PBEsol": 9.38}], "agreement": {"margin": 1.0, "all methods": {"on_each_member's_sign": {"agree": 11, "disagree": 0}, "on_each_pair's_order": {"agree": 43, "disagree": 0, "too_close_to_tell": 12}}, "DD-PBE0 against HSE06": {"on_each_member's_sign": {"agree": 11, "disagree": 0}, "on_each_pair's_order": {"agree": 43, "disagree": 0, "too_close_to_tell": 12}, "mean_difference": -0.628, "mean_absolute_difference_as_percent_of_the_mean_size": 6.6, "mean_absolute_difference_in_changes_between_members_as_percent_of_their_mean_size": 6.1}, "r²SCAN against HSE06": {"on_each_member's_sign": {"agree": 11, "disagree": 0}, "on_each_pair's_order": {"agree": 43, "disagree": 0, "too_close_to_tell": 12}, "mean_difference": -0.558, "mean_absolute_difference_as_percent_of_the_mean_size": 12.2, "mean_absolute_difference_in_changes_between_members_as_percent_of_their_mean_size": 14.2}, "PBEsol against HSE06": {"on_each_member's_sign": {"agree": 11, "disagree": 0}, "on_each_pair's_order": {"agree": 43, "disagree": 0, "too_close_to_tell": 12}, "mean_difference": -1.92, "mean_absolute_difference_as_percent_of_the_mean_size": 21.4, "mean_absolute_difference_in_changes_between_members_as_percent_of_their_mean_size": 22.6}}}]}